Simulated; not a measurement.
{"series": "Thermal ALD from Cu(hfac)2 and AlH(CH3)2", "what_changes": "the film or its face", "about": "These values are gathered from the members' own records, and the series may have further members that aren't given here. A pair of members is compared in the methods that have both. The methods disagree on it if two put it in opposite orders, each by more than any stated margin, and it's otherwise too close to tell if one is within that margin. Signs are counted likewise. A percentage is null where the mean size is within the margin. Agreement between methods doesn't show that they're right.", "quantities": [{"quantity": "the lowest temperature at which one dose of the precursor by itself leaves a C atom a nm² in broken ligands, in K", "methods_and_checks": ["Our own mean-field simulations of thermal ALD on one face of the film, every 25 °C from 50 to 650 °C, with rate constants from plane-wave DFT: rev-vdW-DF2's structures and vibrations, and each functional's single points. Doses are 10 Pa of the precursor for 2 s and 100 Pa of each co-reactant for 10 s. optB88-vdW is close kin to rev-vdW-DF2, and RPBE has no dispersion, which can give a molecule a false barrier to landing. The model has only the film's own surface and buries free carbon only where a quantity says so, so it can miss the decomposition that ends a real window. It assumes that by-products never return, so that an uphill cycle can run, that a dose of Si or B limits itself, and that just one layer of a compound film can react in a cycle, and mixes freely. It also assumes that H and a co-reactant's own species don't crowd the precursor's, though in DFT's layers they do. Many windows rest on that, so a note gives rev-vdW-DF2's value with shared crowding where it differs. Each cycle has its own list of steps, whose choice can change a carbon-bearing precursor's growth hundreds of times, and decide whether there is any. A full layer can jam, since a step's products need their whole size in it, which can give a false lack of growth. Growth can be very sensitive to those sizes: making one residue 7% smaller cut one cycle's a hundredfold, and giving fragments that differ only in H their own sizes, in place of one, moved some onsets by over 200 K, in several functionals alike. Growth counts as the film's where it's near its composition, the precursor doesn't go on depositing with its residues, and no one foreign solid stays favoured, with over one atom a nm² of its foreign elements on the face, through all the doses (in unlimited growth, the precursor's) of the last cycle, or of most of the last ones where they swing. One usually is after some dose, so a real film may be impure. Growth doesn't count as self-limited where a longer dose of the precursor, or of a co-reactant with Al or Zn, was found to raise the deposit steeply, to several layers. All four functionals put every checked deposition from a halide, a carbonyl or RuO4 too far uphill, by about half of its enthalpy's mean size, so a lack of growth, or etching, may be false even where they agree. This model missed our pass mark against published processes (70% of each outcome right, and temperatures within 50 K, better than guessing their median and 75% in order). So did an earlier version, whose cases guided its changes. It ran at its own doses, on flat faces, and is fitted to no case, but wasn't built blind to any. Growth counted, self-limited or not, at any temperature that the paper tried, unless one foreign solid stayed favoured. The figures are rev-vdW-DF2's. Its new cases are too few for a pass. Of 6 processes that grew the metal, it grew it in 3, but all of those are just old cases with one more dose. In 6 that grew an oxide or a nitride, it grew no metal, but nothing else either. For 7 precursors, its temperatures of decomposition were a mean 219 K from the published ones (42% of the absolute temperature; +162 K with its sign), or 120 K (23%; +40 K) if their carbon can become graphite, against 85 K for guessing their median. Many of the published ones are only upper bounds, and one is disputed. On the old cases, which are no test of the changes, it grew the metal in 19 of the 24 that did (RPBE in 4, and rev-vdW-DF2 in 2 if every adsorbate crowds every other), and wrongly in 3 of the 11 that didn't. It was off by 78 K (16%; +58 K) in 18 lowest reported temperatures of growth, against 47 K for guessing, and by 267 K (50%; +255 K) in 8 of decomposition, or 126 K (24%; +37 K) with graphite, against 86 K. Temperatures outside 50 to 650 °C count as those ends, and without graphite 9 of the 15 precursors didn't decompose below 650 °C. Most of the processes that grew the metal burn the ligands of Ru, Rh or Ir, and none confirms the model's growth from a chloride, or of a silicide or an aluminide. The model also missed our pass mark on published processes for Co, Cu, Ni, Pt, W and four nitrides, with no silicide or aluminide among them. They were listed beforehand, but the model was then changed after runs on closely related cycles, and a few weren't calculated. In rev-vdW-DF2 it grew the metal in 13 of 15 that did (7 if every adsorbate crowds every other, and 4 in RPBE), though two of those were only a Cu precursor's own decomposition. The count stayed at 13 until more of nitrogen's steps were added, which made it 14, but that came after these results had been seen, so the gain is no test. It grew the metal in just 2 of 12 more that had been set aside as poorer tests. It grew a conducting nitride in 2 of 10 that did, and only from 450 °C. Of 28 that gave an oxide, another nitride or nothing, it wrongly grew the conductor in 11 (4 with that crowding), and nothing in 14. With O₂ or O₃ as the only co-reactant, all 12 processes of Co, Cu, Ni and W really gave oxides, but it gave the metal in 7. It was off by a mean 122 K (23% of the absolute temperature; +89 K with its sign) in 11 lowest reported temperatures of growth, most of all on the nitrides, against 79 K for guessing their median. In 11 temperatures of decomposition, many only bounds and none on Cu or Ni, it was off by 264 K (51%; +264 K), or 135 K (26%; +84 K) with graphite, against 66 K. Those figures count as 650 °C the 2 that didn't grow below that, and the 7 that didn't decompose (1 with graphite)."], "members": [{"member": "η₂-CuAl(001)", "note": "Perhaps lower in rev-vdW-DF2, r²SCAN+rVV10, optB88-vdW and RPBE. As the precursor lands, a ligand already lets go of much of its hold on the metal, so its binding includes that, and its first barriers aren't those of the whole molecule. Whether a search finds such a form is partly chance, and can make similar precursors' binding differ by over 2 eV. The precursor's carbon has no sink in the model's main runs, so any that stays shuts the face, and limits the growth by assumption. A lack of deposition by the precursor alone, or a window's upper end, is therefore no sign that it's stable. In the other limit, if its carbon can also become graphite with no barrier, which may be too easy, the precursor alone still stops up to 650 °C in rev-vdW-DF2. Other residues, or fragments that don't reach bare C, can still shut the face, so that is no sign of stability either. Near or below the simulated amounts of F* and O*, DFT's layers rebuild the face or react, so their saturation is unsure, and a real face may go on reacting.", "rev-vdW-DF2": 323.0, "r²SCAN+rVV10": 323.0, "optB88-vdW": 323.0, "RPBE": 323.0}, {"member": "θ-CuAl₂(001)", "note": "Perhaps lower in rev-vdW-DF2, r²SCAN+rVV10, optB88-vdW and RPBE. As the precursor lands, a ligand already lets go of much of its hold on the metal, so its binding includes that, and its first barriers aren't those of the whole molecule. Whether a search finds such a form is partly chance, and can make similar precursors' binding differ by over 2 eV. The precursor's carbon has no sink in the model's main runs, so any that stays shuts the face, and limits the growth by assumption. A lack of deposition by the precursor alone, or a window's upper end, is therefore no sign that it's stable. In the other limit, if its carbon can also become graphite with no barrier, which may be too easy, the precursor alone still stops up to 650 °C in rev-vdW-DF2. Other residues, or fragments that don't reach bare C, can still shut the face, so that is no sign of stability either. Near or below the simulated amounts of F* and O*, DFT's layers rebuild the face or react, so their saturation is unsure, and a real face may go on reacting.", "rev-vdW-DF2": 323.0, "r²SCAN+rVV10": 323.0, "optB88-vdW": 323.0, "RPBE": 323.0}, {"member": "θ-CuAl₂(101)", "note": "Perhaps lower in rev-vdW-DF2, r²SCAN+rVV10, optB88-vdW and RPBE. As the precursor lands, a ligand already lets go of much of its hold on the metal, so its binding includes that, and its first barriers aren't those of the whole molecule. Whether a search finds such a form is partly chance, and can make similar precursors' binding differ by over 2 eV. The precursor's carbon has no sink in the model's main runs, so any that stays shuts the face, and limits the growth by assumption. A lack of deposition by the precursor alone, or a window's upper end, is therefore no sign that it's stable. In the other limit, if its carbon can also become graphite with no barrier, which may be too easy, the precursor alone still stops up to 650 °C in rev-vdW-DF2. Other residues, or fragments that don't reach bare C, can still shut the face, so that is no sign of stability either. Near or below the simulated amounts of F* and O*, DFT's layers rebuild the face or react, so their saturation is unsure, and a real face may go on reacting.", "rev-vdW-DF2": 323.0, "r²SCAN+rVV10": 323.0, "optB88-vdW": 323.0, "RPBE": 323.0}], "agreement": {"margin": 25.0, "all methods but RPBE": {"on_each_member's_sign": {"agree": 3, "disagree": 0}, "on_each_pair's_order": {"agree": 0, "disagree": 0, "too_close_to_tell": 3}}, "all methods": {"on_each_member's_sign": {"agree": 3, "disagree": 0}, "on_each_pair's_order": {"agree": 0, "disagree": 0, "too_close_to_tell": 3}}, "r²SCAN+rVV10 against rev-vdW-DF2": {"on_each_member's_sign": {"agree": 3, "disagree": 0}, "on_each_pair's_order": {"agree": 0, "disagree": 0, "too_close_to_tell": 3}, "mean_difference": 0.0, "mean_absolute_difference_as_percent_of_the_mean_size": 0.0, "mean_absolute_difference_in_changes_between_members_as_percent_of_their_mean_size": null}, "optB88-vdW against rev-vdW-DF2": {"on_each_member's_sign": {"agree": 3, "disagree": 0}, "on_each_pair's_order": {"agree": 0, "disagree": 0, "too_close_to_tell": 3}, "mean_difference": 0.0, "mean_absolute_difference_as_percent_of_the_mean_size": 0.0, "mean_absolute_difference_in_changes_between_members_as_percent_of_their_mean_size": null}, "RPBE against rev-vdW-DF2": {"on_each_member's_sign": {"agree": 3, "disagree": 0}, "on_each_pair's_order": {"agree": 0, "disagree": 0, "too_close_to_tell": 3}, "mean_difference": 0.0, "mean_absolute_difference_as_percent_of_the_mean_size": 0.0, "mean_absolute_difference_in_changes_between_members_as_percent_of_their_mean_size": null}}}, {"quantity": "the width of the film's window of self-limited growth up to 400 °C, in K (25 for each temperature in it)", "methods_and_checks": ["Our own mean-field simulations of thermal ALD on one face of the film, every 25 °C from 50 to 650 °C, with rate constants from plane-wave DFT: rev-vdW-DF2's structures and vibrations, and each functional's single points. Doses are 10 Pa of the precursor for 2 s and 100 Pa of each co-reactant for 10 s. optB88-vdW is close kin to rev-vdW-DF2, and RPBE has no dispersion, which can give a molecule a false barrier to landing. The model has only the film's own surface and buries free carbon only where a quantity says so, so it can miss the decomposition that ends a real window. It assumes that by-products never return, so that an uphill cycle can run, that a dose of Si or B limits itself, and that just one layer of a compound film can react in a cycle, and mixes freely. It also assumes that H and a co-reactant's own species don't crowd the precursor's, though in DFT's layers they do. Many windows rest on that, so a note gives rev-vdW-DF2's value with shared crowding where it differs. Each cycle has its own list of steps, whose choice can change a carbon-bearing precursor's growth hundreds of times, and decide whether there is any. A full layer can jam, since a step's products need their whole size in it, which can give a false lack of growth. Growth can be very sensitive to those sizes: making one residue 7% smaller cut one cycle's a hundredfold, and giving fragments that differ only in H their own sizes, in place of one, moved some onsets by over 200 K, in several functionals alike. Growth counts as the film's where it's near its composition, the precursor doesn't go on depositing with its residues, and no one foreign solid stays favoured, with over one atom a nm² of its foreign elements on the face, through all the doses (in unlimited growth, the precursor's) of the last cycle, or of most of the last ones where they swing. One usually is after some dose, so a real film may be impure. Growth doesn't count as self-limited where a longer dose of the precursor, or of a co-reactant with Al or Zn, was found to raise the deposit steeply, to several layers. All four functionals put every checked deposition from a halide, a carbonyl or RuO4 too far uphill, by about half of its enthalpy's mean size, so a lack of growth, or etching, may be false even where they agree. This model missed our pass mark against published processes (70% of each outcome right, and temperatures within 50 K, better than guessing their median and 75% in order). So did an earlier version, whose cases guided its changes. It ran at its own doses, on flat faces, and is fitted to no case, but wasn't built blind to any. Growth counted, self-limited or not, at any temperature that the paper tried, unless one foreign solid stayed favoured. The figures are rev-vdW-DF2's. Its new cases are too few for a pass. Of 6 processes that grew the metal, it grew it in 3, but all of those are just old cases with one more dose. In 6 that grew an oxide or a nitride, it grew no metal, but nothing else either. For 7 precursors, its temperatures of decomposition were a mean 219 K from the published ones (42% of the absolute temperature; +162 K with its sign), or 120 K (23%; +40 K) if their carbon can become graphite, against 85 K for guessing their median. Many of the published ones are only upper bounds, and one is disputed. On the old cases, which are no test of the changes, it grew the metal in 19 of the 24 that did (RPBE in 4, and rev-vdW-DF2 in 2 if every adsorbate crowds every other), and wrongly in 3 of the 11 that didn't. It was off by 78 K (16%; +58 K) in 18 lowest reported temperatures of growth, against 47 K for guessing, and by 267 K (50%; +255 K) in 8 of decomposition, or 126 K (24%; +37 K) with graphite, against 86 K. Temperatures outside 50 to 650 °C count as those ends, and without graphite 9 of the 15 precursors didn't decompose below 650 °C. Most of the processes that grew the metal burn the ligands of Ru, Rh or Ir, and none confirms the model's growth from a chloride, or of a silicide or an aluminide. The model also missed our pass mark on published processes for Co, Cu, Ni, Pt, W and four nitrides, with no silicide or aluminide among them. They were listed beforehand, but the model was then changed after runs on closely related cycles, and a few weren't calculated. In rev-vdW-DF2 it grew the metal in 13 of 15 that did (7 if every adsorbate crowds every other, and 4 in RPBE), though two of those were only a Cu precursor's own decomposition. The count stayed at 13 until more of nitrogen's steps were added, which made it 14, but that came after these results had been seen, so the gain is no test. It grew the metal in just 2 of 12 more that had been set aside as poorer tests. It grew a conducting nitride in 2 of 10 that did, and only from 450 °C. Of 28 that gave an oxide, another nitride or nothing, it wrongly grew the conductor in 11 (4 with that crowding), and nothing in 14. With O₂ or O₃ as the only co-reactant, all 12 processes of Co, Cu, Ni and W really gave oxides, but it gave the metal in 7. It was off by a mean 122 K (23% of the absolute temperature; +89 K with its sign) in 11 lowest reported temperatures of growth, most of all on the nitrides, against 79 K for guessing their median. In 11 temperatures of decomposition, many only bounds and none on Cu or Ni, it was off by 264 K (51%; +264 K), or 135 K (26%; +84 K) with graphite, against 66 K. Those figures count as 650 °C the 2 that didn't grow below that, and the 7 that didn't decompose (1 with graphite)."], "members": [{"member": "η₂-CuAl(001)", "note": "As the precursor lands, a ligand already lets go of much of its hold on the metal, so its binding includes that, and its first barriers aren't those of the whole molecule. Whether a search finds such a form is partly chance, and can make similar precursors' binding differ by over 2 eV. The precursor's carbon has no sink in the model's main runs, so any that stays shuts the face, and limits the growth by assumption. A lack of deposition by the precursor alone, or a window's upper end, is therefore no sign that it's stable. In the other limit, if its carbon can also become graphite with no barrier, which may be too easy, the precursor alone still stops up to 650 °C in rev-vdW-DF2. Other residues, or fragments that don't reach bare C, can still shut the face, so that is no sign of stability either. No calculated solid limits how fast AlH3 can leave, so that volatility is assumed. Near or below the simulated amounts of F* and O*, DFT's layers rebuild the face or react, so their saturation is unsure, and a real face may go on reacting.", "rev-vdW-DF2": 0.0, "r²SCAN+rVV10": 0.0, "optB88-vdW": 0.0, "RPBE": 0.0}, {"member": "θ-CuAl₂(001)", "note": "As the precursor lands, a ligand already lets go of much of its hold on the metal, so its binding includes that, and its first barriers aren't those of the whole molecule. Whether a search finds such a form is partly chance, and can make similar precursors' binding differ by over 2 eV. The precursor's carbon has no sink in the model's main runs, so any that stays shuts the face, and limits the growth by assumption. A lack of deposition by the precursor alone, or a window's upper end, is therefore no sign that it's stable. In the other limit, if its carbon can also become graphite with no barrier, which may be too easy, the precursor alone still stops up to 650 °C in rev-vdW-DF2. Other residues, or fragments that don't reach bare C, can still shut the face, so that is no sign of stability either. At 175 to 200 °C in optB88-vdW the cycles don't settle, but swing, and their mean is given. Such swings need the model's uniform layer, and may not be real. Near or below the simulated amounts of F* and O*, DFT's layers rebuild the face or react, so their saturation is unsure, and a real face may go on reacting.", "rev-vdW-DF2": 0.0, "r²SCAN+rVV10": 0.0, "optB88-vdW": 0.0, "RPBE": 0.0}, {"member": "θ-CuAl₂(101)", "note": "As the precursor lands, a ligand already lets go of much of its hold on the metal, so its binding includes that, and its first barriers aren't those of the whole molecule. Whether a search finds such a form is partly chance, and can make similar precursors' binding differ by over 2 eV. The precursor's carbon has no sink in the model's main runs, so any that stays shuts the face, and limits the growth by assumption. A lack of deposition by the precursor alone, or a window's upper end, is therefore no sign that it's stable. In the other limit, if its carbon can also become graphite with no barrier, which may be too easy, the precursor alone still stops up to 650 °C in rev-vdW-DF2. Other residues, or fragments that don't reach bare C, can still shut the face, so that is no sign of stability either. Near or below the simulated amounts of F* and O*, DFT's layers rebuild the face or react, so their saturation is unsure, and a real face may go on reacting.", "rev-vdW-DF2": 0.0, "r²SCAN+rVV10": 0.0, "optB88-vdW": 0.0, "RPBE": 0.0}], "agreement": {"margin": 25.0, "all methods but RPBE": {"on_each_member's_sign": {"agree": 0, "disagree": 0, "too_close_to_tell": 3}, "on_each_pair's_order": {"agree": 0, "disagree": 0, "too_close_to_tell": 3}}, "all methods": {"on_each_member's_sign": {"agree": 0, "disagree": 0, "too_close_to_tell": 3}, "on_each_pair's_order": {"agree": 0, "disagree": 0, "too_close_to_tell": 3}}, "r²SCAN+rVV10 against rev-vdW-DF2": {"on_each_member's_sign": {"agree": 0, "disagree": 0, "too_close_to_tell": 3}, "on_each_pair's_order": {"agree": 0, "disagree": 0, "too_close_to_tell": 3}, "mean_difference": 0.0, "mean_absolute_difference_as_percent_of_the_mean_size": null, "mean_absolute_difference_in_changes_between_members_as_percent_of_their_mean_size": null}, "optB88-vdW against rev-vdW-DF2": {"on_each_member's_sign": {"agree": 0, "disagree": 0, "too_close_to_tell": 3}, "on_each_pair's_order": {"agree": 0, "disagree": 0, "too_close_to_tell": 3}, "mean_difference": 0.0, "mean_absolute_difference_as_percent_of_the_mean_size": null, "mean_absolute_difference_in_changes_between_members_as_percent_of_their_mean_size": null}, "RPBE against rev-vdW-DF2": {"on_each_member's_sign": {"agree": 0, "disagree": 0, "too_close_to_tell": 3}, "on_each_pair's_order": {"agree": 0, "disagree": 0, "too_close_to_tell": 3}, "mean_difference": 0.0, "mean_absolute_difference_as_percent_of_the_mean_size": null, "mean_absolute_difference_in_changes_between_members_as_percent_of_their_mean_size": null}}}]}